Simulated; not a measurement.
{"series": "Thermal ALD from [RhCl(PF3)2]2 and H2O", "what_changes": "the film or its face", "about": "These values are gathered from the members' own records, and the series may have further members that aren't given here. A pair of members is compared in the methods that have both. The methods disagree on it if two put it in opposite orders, each by more than any stated margin, and it's otherwise too close to tell if one is within that margin. Signs are counted likewise. A percentage is null where the mean size is within the margin. Agreement between methods doesn't show that they're right.", "quantities": [{"quantity": "the lowest temperature at which the film grows, limited or not, in K", "methods_and_checks": ["Our own mean-field simulations of thermal ALD on one face of the film, every 25 °C from 50 to 650 °C, with rate constants from plane-wave DFT: rev-vdW-DF2's structures and vibrations, and each functional's single points. Doses are 10 Pa of the precursor for 2 s and 100 Pa of each co-reactant for 10 s. optB88-vdW is close kin to rev-vdW-DF2, and RPBE has no dispersion, which can give a molecule a false barrier to landing. The model has only the film's own surface and buries free carbon only where a quantity says so, so it can miss the decomposition that ends a real window. It assumes that by-products never return, so that an uphill cycle can run, that a dose of Si or B limits itself, and that just one layer of a compound film can react in a cycle, and mixes freely. It also assumes that H and a co-reactant's own species don't crowd the precursor's, though in DFT's layers they do. Many windows rest on that, so a note gives rev-vdW-DF2's value with shared crowding where it differs. Each cycle has its own list of steps, whose choice can change a carbon-bearing precursor's growth hundreds of times, and decide whether there is any. A full layer can jam, since a step's products need their whole size in it, which can give a false lack of growth. Growth can be very sensitive to those sizes: making one residue 7% smaller cut one cycle's a hundredfold, and giving fragments that differ only in H their own sizes, in place of one, moved some onsets by over 200 K, in several functionals alike. Growth counts as the film's where it's near its composition, the precursor doesn't go on depositing with its residues, and no one foreign solid stays favoured, with over one atom a nm² of its foreign elements on the face, through all the doses (in unlimited growth, the precursor's) of the last cycle, or of most of the last ones where they swing. One usually is after some dose, so a real film may be impure. Growth doesn't count as self-limited where a longer dose of the precursor, or of a co-reactant with Al or Zn, was found to raise the deposit steeply, to several layers. All four functionals put every checked deposition from a halide, a carbonyl or RuO4 too far uphill, by about half of its enthalpy's mean size, so a lack of growth, or etching, may be false even where they agree. This model missed our pass mark against published processes (70% of each outcome right, and temperatures within 50 K, better than guessing their median and 75% in order). So did an earlier version, whose cases guided its changes. It ran at its own doses, on flat faces, and is fitted to no case, but wasn't built blind to any. Growth counted, self-limited or not, at any temperature that the paper tried, unless one foreign solid stayed favoured. The figures are rev-vdW-DF2's. Its new cases are too few for a pass. Of 6 processes that grew the metal, it grew it in 3, but all of those are just old cases with one more dose. In 6 that grew an oxide or a nitride, it grew no metal, but nothing else either. For 7 precursors, its temperatures of decomposition were a mean 219 K from the published ones (42% of the absolute temperature; +162 K with its sign), or 120 K (23%; +40 K) if their carbon can become graphite, against 85 K for guessing their median. Many of the published ones are only upper bounds, and one is disputed. On the old cases, which are no test of the changes, it grew the metal in 19 of the 24 that did (RPBE in 4, and rev-vdW-DF2 in 2 if every adsorbate crowds every other), and wrongly in 3 of the 11 that didn't. It was off by 78 K (16%; +58 K) in 18 lowest reported temperatures of growth, against 47 K for guessing, and by 267 K (50%; +255 K) in 8 of decomposition, or 126 K (24%; +37 K) with graphite, against 86 K. Temperatures outside 50 to 650 °C count as those ends, and without graphite 9 of the 15 precursors didn't decompose below 650 °C. Most of the processes that grew the metal burn the ligands of Ru, Rh or Ir, and none confirms the model's growth from a chloride, or of a silicide or an aluminide. The model also missed our pass mark on published processes for Co, Cu, Ni, Pt, W and four nitrides, with no silicide or aluminide among them. They were listed beforehand, but the model was then changed after runs on closely related cycles, and a few weren't calculated. In rev-vdW-DF2 it grew the metal in 13 of 15 that did (7 if every adsorbate crowds every other, and 4 in RPBE), though two of those were only a Cu precursor's own decomposition. The count stayed at 13 until more of nitrogen's steps were added, which made it 14, but that came after these results had been seen, so the gain is no test. It grew the metal in just 2 of 12 more that had been set aside as poorer tests. It grew a conducting nitride in 2 of 10 that did, and only from 450 °C. Of 28 that gave an oxide, another nitride or nothing, it wrongly grew the conductor in 11 (4 with that crowding), and nothing in 14. With O₂ or O₃ as the only co-reactant, all 12 processes of Co, Cu, Ni and W really gave oxides, but it gave the metal in 7. It was off by a mean 122 K (23% of the absolute temperature; +89 K with its sign) in 11 lowest reported temperatures of growth, most of all on the nitrides, against 79 K for guessing their median. In 11 temperatures of decomposition, many only bounds and none on Cu or Ni, it was off by 264 K (51%; +264 K), or 135 K (26%; +84 K) with graphite, against 66 K. Those figures count as 650 °C the 2 that didn't grow below that, and the 7 that didn't decompose (1 with graphite)."], "members": [{"member": "Rh(100)", "note": "The cycles already deposit from 598 K in rev-vdW-DF2 (solid RhO2), 598 K in r²SCAN+rVV10 (solid Rh2O3) and 623 K in optB88-vdW (solid RhO2), and only the favouring of that solid keeps this from counting. How much of it would form wasn't calculated. Near or below the simulated amounts of O*, DFT's layers rebuild the face or react, so their saturation is unsure, and a real face may go on reacting.", "rev-vdW-DF2": 723.0, "r²SCAN+rVV10": 748.0, "optB88-vdW": 773.0, "RPBE": 523.0}, {"member": "Rh(111)", "note": "The cycles already deposit from 673 K in rev-vdW-DF2 (solid RhO2), 723 K in r²SCAN+rVV10 (solid Rh2O3) and 648 K in optB88-vdW (solid RhO2), and only the favouring of that solid keeps this from counting. How much of it would form wasn't calculated. RhCl3 (which is assumed to be as volatile as RhI3) leaves as fast as its vapour pressure in the model allows at 550 to 625 °C in r²SCAN+rVV10; 525 °C in optB88-vdW. That rate is an upper bound, and the pressure can be several powers of ten off, so any etching, onset or end of growth there is unsure. ", "rev-vdW-DF2": 773.0, "r²SCAN+rVV10": 923.0, "optB88-vdW": 823.0, "RPBE": 548.0}, {"member": "Rh(211)", "note": "None up to 923 K in r²SCAN+rVV10. The cycles already deposit from 573 K in rev-vdW-DF2 (solid RhO2), 698 K in r²SCAN+rVV10 (solid Rh2O3) and 573 K in optB88-vdW (solid RhO2), and only the favouring of that solid keeps this from counting. How much of it would form wasn't calculated. In the model all sites are alike, and each fragment and top has the best place that was found, so on this face every site can act as the step's edge, and the terraces have no paths of their own. RhCl3 (which is assumed to be as volatile as RhI3) leaves as fast as its vapour pressure in the model allows at 550 to 625 °C in r²SCAN+rVV10; 525 to 550 °C in optB88-vdW. That rate is an upper bound, and the pressure can be several powers of ten off, so any etching, onset or end of growth there is unsure. At 250 to 325 °C in RPBE the face grows under a layer of RhCl3*, whose volatility is assumed and whose size is rough, so that growth may be false. Near or below the simulated amounts of O*, DFT's layers rebuild the face or react, so their saturation is unsure, and a real face may go on reacting.", "rev-vdW-DF2": 748.0, "optB88-vdW": 748.0, "RPBE": 523.0}], "agreement": {"margin": 25.0, "all methods but RPBE": {"on_each_member's_sign": {"agree": 3, "disagree": 0}, "on_each_pair's_order": {"agree": 1, "disagree": 0, "too_close_to_tell": 2}}, "all methods": {"on_each_member's_sign": {"agree": 3, "disagree": 0}, "on_each_pair's_order": {"agree": 0, "disagree": 0, "too_close_to_tell": 3}}, "optB88-vdW against rev-vdW-DF2": {"on_each_member's_sign": {"agree": 3, "disagree": 0}, "on_each_pair's_order": {"agree": 1, "disagree": 0, "too_close_to_tell": 2}, "mean_difference": 33.3, "mean_absolute_difference_as_percent_of_the_mean_size": 4.5, "mean_absolute_difference_in_changes_between_members_as_percent_of_their_mean_size": 100.0}, "r²SCAN+rVV10 against rev-vdW-DF2": {"on_each_member's_sign": {"agree": 2, "disagree": 0}, "on_each_pair's_order": {"agree": 1, "disagree": 0}, "mean_difference": 87.5, "mean_absolute_difference_as_percent_of_the_mean_size": 11.7, "mean_absolute_difference_in_changes_between_members_as_percent_of_their_mean_size": 250.0}, "RPBE against rev-vdW-DF2": {"on_each_member's_sign": {"agree": 3, "disagree": 0}, "on_each_pair's_order": {"agree": 0, "disagree": 0, "too_close_to_tell": 3}, "mean_difference": -217.0, "mean_absolute_difference_as_percent_of_the_mean_size": 29.0, "mean_absolute_difference_in_changes_between_members_as_percent_of_their_mean_size": 50.0}}}, {"quantity": "the lowest temperature at which the precursor by itself goes on depositing its metal, or a carbide, nitride, oxide or phosphide of it, in K", "methods_and_checks": ["Our own mean-field simulations of thermal ALD on one face of the film, every 25 °C from 50 to 650 °C, with rate constants from plane-wave DFT: rev-vdW-DF2's structures and vibrations, and each functional's single points. Doses are 10 Pa of the precursor for 2 s and 100 Pa of each co-reactant for 10 s. optB88-vdW is close kin to rev-vdW-DF2, and RPBE has no dispersion, which can give a molecule a false barrier to landing. The model has only the film's own surface and buries free carbon only where a quantity says so, so it can miss the decomposition that ends a real window. It assumes that by-products never return, so that an uphill cycle can run, that a dose of Si or B limits itself, and that just one layer of a compound film can react in a cycle, and mixes freely. It also assumes that H and a co-reactant's own species don't crowd the precursor's, though in DFT's layers they do. Many windows rest on that, so a note gives rev-vdW-DF2's value with shared crowding where it differs. Each cycle has its own list of steps, whose choice can change a carbon-bearing precursor's growth hundreds of times, and decide whether there is any. A full layer can jam, since a step's products need their whole size in it, which can give a false lack of growth. Growth can be very sensitive to those sizes: making one residue 7% smaller cut one cycle's a hundredfold, and giving fragments that differ only in H their own sizes, in place of one, moved some onsets by over 200 K, in several functionals alike. Growth counts as the film's where it's near its composition, the precursor doesn't go on depositing with its residues, and no one foreign solid stays favoured, with over one atom a nm² of its foreign elements on the face, through all the doses (in unlimited growth, the precursor's) of the last cycle, or of most of the last ones where they swing. One usually is after some dose, so a real film may be impure. Growth doesn't count as self-limited where a longer dose of the precursor, or of a co-reactant with Al or Zn, was found to raise the deposit steeply, to several layers. All four functionals put every checked deposition from a halide, a carbonyl or RuO4 too far uphill, by about half of its enthalpy's mean size, so a lack of growth, or etching, may be false even where they agree. This model missed our pass mark against published processes (70% of each outcome right, and temperatures within 50 K, better than guessing their median and 75% in order). So did an earlier version, whose cases guided its changes. It ran at its own doses, on flat faces, and is fitted to no case, but wasn't built blind to any. Growth counted, self-limited or not, at any temperature that the paper tried, unless one foreign solid stayed favoured. The figures are rev-vdW-DF2's. Its new cases are too few for a pass. Of 6 processes that grew the metal, it grew it in 3, but all of those are just old cases with one more dose. In 6 that grew an oxide or a nitride, it grew no metal, but nothing else either. For 7 precursors, its temperatures of decomposition were a mean 219 K from the published ones (42% of the absolute temperature; +162 K with its sign), or 120 K (23%; +40 K) if their carbon can become graphite, against 85 K for guessing their median. Many of the published ones are only upper bounds, and one is disputed. On the old cases, which are no test of the changes, it grew the metal in 19 of the 24 that did (RPBE in 4, and rev-vdW-DF2 in 2 if every adsorbate crowds every other), and wrongly in 3 of the 11 that didn't. It was off by 78 K (16%; +58 K) in 18 lowest reported temperatures of growth, against 47 K for guessing, and by 267 K (50%; +255 K) in 8 of decomposition, or 126 K (24%; +37 K) with graphite, against 86 K. Temperatures outside 50 to 650 °C count as those ends, and without graphite 9 of the 15 precursors didn't decompose below 650 °C. Most of the processes that grew the metal burn the ligands of Ru, Rh or Ir, and none confirms the model's growth from a chloride, or of a silicide or an aluminide. The model also missed our pass mark on published processes for Co, Cu, Ni, Pt, W and four nitrides, with no silicide or aluminide among them. They were listed beforehand, but the model was then changed after runs on closely related cycles, and a few weren't calculated. In rev-vdW-DF2 it grew the metal in 13 of 15 that did (7 if every adsorbate crowds every other, and 4 in RPBE), though two of those were only a Cu precursor's own decomposition. The count stayed at 13 until more of nitrogen's steps were added, which made it 14, but that came after these results had been seen, so the gain is no test. It grew the metal in just 2 of 12 more that had been set aside as poorer tests. It grew a conducting nitride in 2 of 10 that did, and only from 450 °C. Of 28 that gave an oxide, another nitride or nothing, it wrongly grew the conductor in 11 (4 with that crowding), and nothing in 14. With O₂ or O₃ as the only co-reactant, all 12 processes of Co, Cu, Ni and W really gave oxides, but it gave the metal in 7. It was off by a mean 122 K (23% of the absolute temperature; +89 K with its sign) in 11 lowest reported temperatures of growth, most of all on the nitrides, against 79 K for guessing their median. In 11 temperatures of decomposition, many only bounds and none on Cu or Ni, it was off by 264 K (51%; +264 K), or 135 K (26%; +84 K) with graphite, against 66 K. Those figures count as 650 °C the 2 that didn't grow below that, and the 7 that didn't decompose (1 with graphite)."], "members": [{"member": "Rh(100)", "rev-vdW-DF2": 623.0, "r²SCAN+rVV10": 698.0, "optB88-vdW": 648.0, "RPBE": 598.0}, {"member": "Rh(111)", "note": "RhCl3 (which is assumed to be as volatile as RhI3) leaves as fast as its vapour pressure in the model allows at 550 to 625 °C in r²SCAN+rVV10; 525 °C in optB88-vdW. That rate is an upper bound, and the pressure can be several powers of ten off, so any etching, onset or end of growth there is unsure.", "rev-vdW-DF2": 648.0, "r²SCAN+rVV10": 698.0, "optB88-vdW": 623.0, "RPBE": 548.0}, {"member": "Rh(211)", "note": "In the model all sites are alike, and each fragment and top has the best place that was found, so on this face every site can act as the step's edge, and the terraces have no paths of their own. RhCl3 (which is assumed to be as volatile as RhI3) leaves as fast as its vapour pressure in the model allows at 550 to 625 °C in r²SCAN+rVV10; 525 to 550 °C in optB88-vdW. That rate is an upper bound, and the pressure can be several powers of ten off, so any etching, onset or end of growth there is unsure.", "rev-vdW-DF2": 573.0, "r²SCAN+rVV10": 648.0, "optB88-vdW": 573.0, "RPBE": 523.0}], "agreement": {"margin": 25.0, "all methods but RPBE": {"on_each_member's_sign": {"agree": 3, "disagree": 0}, "on_each_pair's_order": {"agree": 2, "disagree": 0, "too_close_to_tell": 1}}, "all methods": {"on_each_member's_sign": {"agree": 3, "disagree": 0}, "on_each_pair's_order": {"agree": 1, "disagree": 0, "too_close_to_tell": 2}}, "r²SCAN+rVV10 against rev-vdW-DF2": {"on_each_member's_sign": {"agree": 3, "disagree": 0}, "on_each_pair's_order": {"agree": 2, "disagree": 0, "too_close_to_tell": 1}, "mean_difference": 66.7, "mean_absolute_difference_as_percent_of_the_mean_size": 10.8, "mean_absolute_difference_in_changes_between_members_as_percent_of_their_mean_size": 33.3}, "optB88-vdW against rev-vdW-DF2": {"on_each_member's_sign": {"agree": 3, "disagree": 0}, "on_each_pair's_order": {"agree": 2, "disagree": 0, "too_close_to_tell": 1}, "mean_difference": 0.0, "mean_absolute_difference_as_percent_of_the_mean_size": 2.7, "mean_absolute_difference_in_changes_between_members_as_percent_of_their_mean_size": 66.7}, "RPBE against rev-vdW-DF2": {"on_each_member's_sign": {"agree": 3, "disagree": 0}, "on_each_pair's_order": {"agree": 1, "disagree": 0, "too_close_to_tell": 2}, "mean_difference": -58.3, "mean_absolute_difference_as_percent_of_the_mean_size": 9.5, "mean_absolute_difference_in_changes_between_members_as_percent_of_their_mean_size": 100.0}}}, {"quantity": "the width of the film's window of self-limited growth up to 400 °C, in K (25 for each temperature in it)", "methods_and_checks": ["Our own mean-field simulations of thermal ALD on one face of the film, every 25 °C from 50 to 650 °C, with rate constants from plane-wave DFT: rev-vdW-DF2's structures and vibrations, and each functional's single points. Doses are 10 Pa of the precursor for 2 s and 100 Pa of each co-reactant for 10 s. optB88-vdW is close kin to rev-vdW-DF2, and RPBE has no dispersion, which can give a molecule a false barrier to landing. The model has only the film's own surface and buries free carbon only where a quantity says so, so it can miss the decomposition that ends a real window. It assumes that by-products never return, so that an uphill cycle can run, that a dose of Si or B limits itself, and that just one layer of a compound film can react in a cycle, and mixes freely. It also assumes that H and a co-reactant's own species don't crowd the precursor's, though in DFT's layers they do. Many windows rest on that, so a note gives rev-vdW-DF2's value with shared crowding where it differs. Each cycle has its own list of steps, whose choice can change a carbon-bearing precursor's growth hundreds of times, and decide whether there is any. A full layer can jam, since a step's products need their whole size in it, which can give a false lack of growth. Growth can be very sensitive to those sizes: making one residue 7% smaller cut one cycle's a hundredfold, and giving fragments that differ only in H their own sizes, in place of one, moved some onsets by over 200 K, in several functionals alike. Growth counts as the film's where it's near its composition, the precursor doesn't go on depositing with its residues, and no one foreign solid stays favoured, with over one atom a nm² of its foreign elements on the face, through all the doses (in unlimited growth, the precursor's) of the last cycle, or of most of the last ones where they swing. One usually is after some dose, so a real film may be impure. Growth doesn't count as self-limited where a longer dose of the precursor, or of a co-reactant with Al or Zn, was found to raise the deposit steeply, to several layers. All four functionals put every checked deposition from a halide, a carbonyl or RuO4 too far uphill, by about half of its enthalpy's mean size, so a lack of growth, or etching, may be false even where they agree. This model missed our pass mark against published processes (70% of each outcome right, and temperatures within 50 K, better than guessing their median and 75% in order). So did an earlier version, whose cases guided its changes. It ran at its own doses, on flat faces, and is fitted to no case, but wasn't built blind to any. Growth counted, self-limited or not, at any temperature that the paper tried, unless one foreign solid stayed favoured. The figures are rev-vdW-DF2's. Its new cases are too few for a pass. Of 6 processes that grew the metal, it grew it in 3, but all of those are just old cases with one more dose. In 6 that grew an oxide or a nitride, it grew no metal, but nothing else either. For 7 precursors, its temperatures of decomposition were a mean 219 K from the published ones (42% of the absolute temperature; +162 K with its sign), or 120 K (23%; +40 K) if their carbon can become graphite, against 85 K for guessing their median. Many of the published ones are only upper bounds, and one is disputed. On the old cases, which are no test of the changes, it grew the metal in 19 of the 24 that did (RPBE in 4, and rev-vdW-DF2 in 2 if every adsorbate crowds every other), and wrongly in 3 of the 11 that didn't. It was off by 78 K (16%; +58 K) in 18 lowest reported temperatures of growth, against 47 K for guessing, and by 267 K (50%; +255 K) in 8 of decomposition, or 126 K (24%; +37 K) with graphite, against 86 K. Temperatures outside 50 to 650 °C count as those ends, and without graphite 9 of the 15 precursors didn't decompose below 650 °C. Most of the processes that grew the metal burn the ligands of Ru, Rh or Ir, and none confirms the model's growth from a chloride, or of a silicide or an aluminide. The model also missed our pass mark on published processes for Co, Cu, Ni, Pt, W and four nitrides, with no silicide or aluminide among them. They were listed beforehand, but the model was then changed after runs on closely related cycles, and a few weren't calculated. In rev-vdW-DF2 it grew the metal in 13 of 15 that did (7 if every adsorbate crowds every other, and 4 in RPBE), though two of those were only a Cu precursor's own decomposition. The count stayed at 13 until more of nitrogen's steps were added, which made it 14, but that came after these results had been seen, so the gain is no test. It grew the metal in just 2 of 12 more that had been set aside as poorer tests. It grew a conducting nitride in 2 of 10 that did, and only from 450 °C. Of 28 that gave an oxide, another nitride or nothing, it wrongly grew the conductor in 11 (4 with that crowding), and nothing in 14. With O₂ or O₃ as the only co-reactant, all 12 processes of Co, Cu, Ni and W really gave oxides, but it gave the metal in 7. It was off by a mean 122 K (23% of the absolute temperature; +89 K with its sign) in 11 lowest reported temperatures of growth, most of all on the nitrides, against 79 K for guessing their median. In 11 temperatures of decomposition, many only bounds and none on Cu or Ni, it was off by 264 K (51%; +264 K), or 135 K (26%; +84 K) with graphite, against 66 K. Those figures count as 650 °C the 2 that didn't grow below that, and the 7 that didn't decompose (1 with graphite)."], "members": [{"member": "Rh(100)", "note": "Near or below the simulated amounts of O*, DFT's layers rebuild the face or react, so their saturation is unsure, and a real face may go on reacting.", "rev-vdW-DF2": 0.0, "r²SCAN+rVV10": 0.0, "optB88-vdW": 0.0, "RPBE": 75.0}, {"member": "Rh(111)", "note": "RhCl3 (which is assumed to be as volatile as RhI3) leaves as fast as its vapour pressure in the model allows at 550 to 625 °C in r²SCAN+rVV10; 525 °C in optB88-vdW. That rate is an upper bound, and the pressure can be several powers of ten off, so any etching, onset or end of growth there is unsure. ", "rev-vdW-DF2": 0.0, "r²SCAN+rVV10": 0.0, "optB88-vdW": 0.0, "RPBE": 0.0}, {"member": "Rh(211)", "note": "In the model all sites are alike, and each fragment and top has the best place that was found, so on this face every site can act as the step's edge, and the terraces have no paths of their own. RhCl3 (which is assumed to be as volatile as RhI3) leaves as fast as its vapour pressure in the model allows at 550 to 625 °C in r²SCAN+rVV10; 525 to 550 °C in optB88-vdW. That rate is an upper bound, and the pressure can be several powers of ten off, so any etching, onset or end of growth there is unsure. At 250 to 325 °C in RPBE the face grows under a layer of RhCl3*, whose volatility is assumed and whose size is rough, so that growth may be false. Near or below the simulated amounts of O*, DFT's layers rebuild the face or react, so their saturation is unsure, and a real face may go on reacting.", "rev-vdW-DF2": 0.0, "r²SCAN+rVV10": 0.0, "optB88-vdW": 0.0, "RPBE": 0.0}], "agreement": {"margin": 25.0, "all methods but RPBE": {"on_each_member's_sign": {"agree": 0, "disagree": 0, "too_close_to_tell": 3}, "on_each_pair's_order": {"agree": 0, "disagree": 0, "too_close_to_tell": 3}}, "all methods": {"on_each_member's_sign": {"agree": 0, "disagree": 0, "too_close_to_tell": 3}, "on_each_pair's_order": {"agree": 0, "disagree": 0, "too_close_to_tell": 3}}, "r²SCAN+rVV10 against rev-vdW-DF2": {"on_each_member's_sign": {"agree": 0, "disagree": 0, "too_close_to_tell": 3}, "on_each_pair's_order": {"agree": 0, "disagree": 0, "too_close_to_tell": 3}, "mean_difference": 0.0, "mean_absolute_difference_as_percent_of_the_mean_size": null, "mean_absolute_difference_in_changes_between_members_as_percent_of_their_mean_size": null}, "optB88-vdW against rev-vdW-DF2": {"on_each_member's_sign": {"agree": 0, "disagree": 0, "too_close_to_tell": 3}, "on_each_pair's_order": {"agree": 0, "disagree": 0, "too_close_to_tell": 3}, "mean_difference": 0.0, "mean_absolute_difference_as_percent_of_the_mean_size": null, "mean_absolute_difference_in_changes_between_members_as_percent_of_their_mean_size": null}, "RPBE against rev-vdW-DF2": {"on_each_member's_sign": {"agree": 0, "disagree": 0, "too_close_to_tell": 3}, "on_each_pair's_order": {"agree": 0, "disagree": 0, "too_close_to_tell": 3}, "mean_difference": 25.0, "mean_absolute_difference_as_percent_of_the_mean_size": null, "mean_absolute_difference_in_changes_between_members_as_percent_of_their_mean_size": null}}}]}